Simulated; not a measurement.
{"formula": "ScSiTe3", "space_group": "P-31m", "property": "phonon spectrum", "method": {"name": "harmonic phonons by finite displacements in r²SCAN+rVV10", "program": "The DFT code for the forces and phonopy 4.13 for the interpolation, with our own scripts for the force constants and sums", "known_error": "In our tests of r²SCAN on insulators without moments, the highest optical frequency at Γ, without any longitudinal shift, was typically 1.3% from the measured one (91 crystals) and the entropy at 298 K 1.2% (62), with nine in ten within about 6 and 4%, but one soft polar mode was 30% too low."}, "notes": ["The force constants are from frozen waves at 4 distinct wavevectors, on a superlattice that is at least 14 Å across.", "The LO–TO splitting is from Born charges and ε∞ found by perturbation theory with r²SCAN.", "The sums over the modes are given whether or not the crystal survives to each temperature, and leave out anharmonicity and thermal expansion.", "An instability between the calculated wavevectors could be missed, as could a weak one to a uniform strain.", "The Debye temperature is that of a Debye spectrum with the same mean frequency, and can lie far from the usual one, which rests on the sound waves.", "The dispersion's lines are in the reciprocal axes of the conventional cell, and run from Γ up to the wave that doubles the primitive cell. A point with * is interpolated, which is least sure for the lowest branches, and can make a real mode imaginary. At ζ = 0 the longitudinal modes have their shift for that direction.", "The values leave out spin–orbit coupling.", "The remaining notes are on the crystal's structure and ground state.", "Without spin–orbit coupling, a narrow gap in r²SCAN+rVV10 of a compound of Sb, Te, Hg or Tl can be too wide as well as too narrow.", "With spin–orbit coupling a gap in r²SCAN+rVV10 is usually too narrow, so it needn't be nearer the real one than the gap without."], "values": {"has_imaginary_modes": false, "highest_frequency_cm-1": 518, "optical_frequencies_at_gamma_cm-1": [58, 75, 75, 81, 81, 82, 82, 92, 102, 108, 108, 110, 110, 114, 148, 183, 183, 185, 205, 205, 210, 264, 356, 356, 357, 357, 518], "frequencies_at_zone_boundary_cm-1": {"A": [21, 21, 37, 62, 79, 79, 80, 80, 84, 84, 98, 100, 105, 105, 106, 106, 108, 146, 183, 183, 185, 207, 207, 212, 271, 355, 355, 357, 357, 515], "M": [43, 46, 64, 65, 67, 72, 73, 78, 86, 92, 94, 94, 97, 101, 108, 112, 113, 144, 173, 183, 196, 212, 215, 224, 237, 357, 363, 368, 373, 516], "L": [45, 51, 60, 62, 66, 67, 67, 73, 90, 90, 95, 97, 100, 100, 107, 115, 115, 145, 173, 182, 196, 214, 215, 217, 241, 361, 363, 367, 368, 517]}, "dispersion_cm-1": {"(ζ, 0, 0)": {"ζ = 0": [0, 0, 0, 58, 75, 76, 81, 81, 82, 82, 92, 102, 108, 108, 110, 110, 114, 148, 183, 185, 205, 205, 210, 214, 264, 356, 356, 357, 369, 518], "ζ = 1/4*": [21, 36, 49, 56, 74, 75, 79, 80, 84, 88, 95, 97, 102, 104, 105, 111, 113, 147, 177, 192, 193, 204, 221, 221, 249, 356, 360, 363, 371, 517], "ζ = 1/2": [43, 46, 64, 65, 67, 72, 73, 78, 86, 92, 94, 94, 97, 101, 108, 112, 113, 144, 173, 183, 196, 212, 215, 224, 237, 357, 363, 368, 373, 516]}, "(ζ, ζ, 0)": {"ζ = 0": [0, 0, 0, 58, 75, 76, 81, 81, 82, 82, 92, 102, 108, 108, 110, 110, 114, 148, 183, 185, 205, 205, 210, 214, 264, 356, 356, 357, 369, 518], "ζ = 1/3*": [51, 51, 61, 63, 63, 66, 80, 80, 88, 89, 89, 91, 100, 100, 114, 114, 119, 141, 168, 190, 190, 212, 212, 215, 246, 360, 360, 371, 371, 516], "ζ = 1/2": [43, 46, 64, 65, 67, 72, 73, 78, 86, 92, 94, 94, 97, 101, 108, 112, 113, 144, 173, 183, 196, 212, 215, 224, 237, 357, 363, 368, 373, 516]}, "(0, 0, ζ)": {"ζ = 0": [0, 0, 0, 58, 75, 75, 81, 81, 82, 82, 92, 102, 108, 108, 110, 110, 114, 148, 183, 183, 185, 205, 205, 211, 270, 356, 356, 357, 357, 518], "ζ = 1/4*": [15, 15, 26, 60, 78, 78, 81, 81, 83, 83, 95, 101, 107, 107, 108, 108, 112, 147, 183, 183, 185, 206, 206, 212, 270, 356, 356, 357, 357, 516], "ζ = 1/2": [21, 21, 37, 62, 79, 79, 80, 80, 84, 84, 98, 100, 105, 105, 106, 106, 108, 146, 183, 183, 185, 207, 207, 212, 271, 355, 355, 357, 357, 515]}}, "density_of_states": {"bin_width_cm-1": 40, "percent_of_modes": [3, 21, 32, 3, 10, 10, 3, 0, 4, 9, 0, 0, 3]}, "mean_frequency_cm-1": 165, "mean_frequency_by_element_cm-1": {"Sc": 186, "Si": 336, "Te": 101}, "debye_temperature_of_the_mean_frequency_K": 316, "widest_gap_cm-1": 142, "branch_groups": [{"branches": 17, "range_cm-1": [0, 122], "kinetic_energy_percent": {"Te": 91}}, {"branches": 1, "range_cm-1": [141, 148], "kinetic_energy_percent": {"Te": 99}}, {"branches": 6, "range_cm-1": [168, 227], "kinetic_energy_percent": {"Sc": 78, "Te": 16}}, {"branches": 1, "range_cm-1": [237, 271], "kinetic_energy_percent": {"Sc": 43, "Si": 40, "Te": 18}}, {"branches": 4, "range_cm-1": [355, 373], "kinetic_energy_percent": {"Si": 88, "Te": 11}}, {"branches": 1, "range_cm-1": [515, 518], "kinetic_energy_percent": {"Si": 99}}], "zero_point_energy_meV_per_atom": 30.7, "vibrational_free_energy_meV_per_atom": {"50 K": 30, "100 K": 24, "200 K": 1, "298 K": -33, "600 K": -179, "1000 K": -433}, "vibrational_entropy_J_per_K_mol_atoms": {"50 K": 6.0, "100 K": 15.2, "200 K": 28.6, "298 K": 37.5, "600 K": 54.3, "1000 K": 66.9}, "isochoric_heat_capacity_J_per_K_mol_atoms": {"50 K": 9.9, "100 K": 16.6, "200 K": 21.6, "298 K": 23.2, "600 K": 24.5, "1000 K": 24.8}, "isochoric_specific_heat_at_298_K_J_per_g_K": 0.254, "mean_on_site_force_constant_N_per_m": {"Sc": 100, "Si": 213, "Te": 101}, "rms_displacement_along_one_axis_at_298_K_Å": {"Sc": 0.112, "Si": 0.107, "Te": 0.11}, "rms_displacement_along_one_axis_at_0_K_Å": {"Sc": 0.05, "Si": 0.051, "Te": 0.041}, "rms_displacement_by_axis_at_298_K_Å": {"Sc": {"c": 0.13, "perpendicular to c": 0.102}, "Si": {"c": 0.12, "perpendicular to c": 0.1}, "Te": {"c": 0.122, "perpendicular to c": 0.104}}}, "structure": {"cell": {"a": 7.023, "c": 7.161}, "sites": [["Sc", "2c", "1/3", "2/3", 0], ["Si", "2e", 0, 0, 0.1596], ["Te", "6k", 0.3433, 0, 0.2591]], "relaxed_in": "r²SCAN+rVV10", "starting_structure": "a guess, made by putting other elements into another crystal's structure, and relaxing or resizing it with learned potentials"}, "ground_state": {"method": "r²SCAN+rVV10", "program": "dft", "energy_above_hull_meV_per_atom": 0, "magnetic_order": "none"}, "notes_on_the_results": {"notes": ["The optical frequencies at Γ are without the shift of the longitudinal modes, which takes none above the highest.", "The zone's boundary is listed only where a wave doubles the cell. The softest mode there has 84% of its kinetic energy on Te and 10% on Sc, and moves the atoms mostly perpendicular to c."]}, "run_times": {"this_property": ["r²SCAN+rVV10 single point (10 atoms, 192 k-points): 19 s on 4 vCPUs (AMD EPYC).", "r²SCAN+rVV10 single point, 30 runs: from 18 s (10 atoms, 192 k-points) to 78 s (20 atoms, 96 k-points) on 16 vCPUs, summing to 22 min.", "r²SCAN DFPT permittivity and Born charges with their ground state (10 atoms, 81 k-points, further k-points of its own for the field's response): 32 s on 16 vCPUs (AMD EPYC).", "phonopy, phonon spectrum and thermal properties from given force constants (10 atoms): 3 s on 4 vCPUs (AMD EPYC).", "phonopy, phonon density of states from given force constants (10 atoms): 2 s on 4 vCPUs (AMD EPYC).", "phonopy, phonon dispersion from given force constants (10 atoms): 2 s on 4 vCPUs (AMD EPYC).", "Together these used 5.9 vCPU-hours."]}}